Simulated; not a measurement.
{"material": "I4₁/amd TiO₂(112) on P-4m2 InGaP₂(112) [zincblende (110)]", "family": "junctions of semiconductors and insulators", "design": {"substrate": "InGaP2", "film": "TiO2 I4_1/amd", "fit": 1}, "method": "One abrupt interface between two stoichiometric slabs in vacuum, at 0 K, with the film strained to the substrate. Indices are on the axes of each space group's standard setting. Each crystal was relaxed beforehand in r²SCAN+rVV10 in VASP. The learned potential PET-MAD ranked its faces and endings, and with D3 chose the arrangement, and but for magnetic metals and some other magnets set the film's thinning and inner displacements and each slab's far face, which DFT holds as they are. r²SCAN+rVV10 in our DFT code (PAW, 480 eV, dipole correction) relaxed up to 6 Å on each side of the interface, and the same atoms of each slab alone, for up to three pairs of endings. The values are those of the pair with the highest work of separation less the cost of its two cuts, which is the potential's less what the bare slabs gain in DFT. Band edges are those of the unstrained bulk crystals in HSE06, plus any spin–orbit shift from r²SCAN in VASP, lined up by the atoms' potentials in each slab's middle, and followed to the interface along any field there.", "check_against_measurements": {"summary": "The valence offsets were compared with published measurements on 103 pairs, whatever face was measured, and the conduction offsets on 40, many of them derived from measured gaps. They were 0.91 and 0.93 eV off (root mean square). Half of the valence offsets were within 0.38 eV, but 19 missed by over 1 eV, and the worst by 3.9 eV. Sorted afterwards, those with a face that is said to be made neutral by a partly filled plane, or with a warning of a field, did no better than predicting no change, and those with a gap of over 6 eV were about 1.2 eV off. The work and the dipole are unchecked. About a fifth of the library was added after this comparison: most of its magnets, ordered alloys and semimetals, every crystal of over 24 atoms, and those with Pr, Nd or a noble gas.", "properties": {"valence offset": {"bar": "missed, with a mean error in a change of 0.92 eV, against a bar of 0.35 and 1.76 for predicting no change", "least_change_taken_as_resolved": "0.95 eV"}, "conduction offset": {"bar": "missed, with a mean error in a change of 0.70 eV, against a bar of 0.35 and 1.42 for predicting no change", "least_change_taken_as_resolved": "0.95 eV"}}}, "known_limit": "Our DFT code often warns that a k-mesh, which is shifted off Γ, lacks the crystal's symmetry. For 107 bulk crystals with that warning, the HSE06 gaps were within 0.1 eV of VASP's. Its effect on the slabs is untested.", "warnings": ["InGaP₂ is a small ordered cell, which stands for a crystal whose mixed atoms are usually disordered. Its gap and band edges may differ from a random one's by a few tenths of an eV.", "Nothing tests how far the two crystals would react in time, or whether this interface could be grown. Other faces, endings or oxygen contents can give very different values."], "caution": "Some of these results are doubtful; see the notes after them.", "substrate": {"formula": "InGaP2", "space_group": "P-4m2", "lattice_lengths_A": [3.985, 3.985, 5.709], "face": "(112)", "cells_in_the_ending": 1, "outer_planes_before_relaxing": "InGaP₂, InGaP₂ at 2.1 Å", "on_the_relaxed_bare_face": "each element's outermost atom lies at a depth of 0.0 Å for P, 0.7 Å for In and 0.8 Å for Ga", "hse06_gap_eV": 1.78, "r2scan_rvv10_gap_without_spin_orbit_coupling_eV": 1.39, "spin_orbit_coupling_included": true, "bare_ionisation_energy_eV": 5.57, "bare_electron_affinity_eV": 3.79}, "film": {"formula": "TiO2", "space_group": "I4_1/amd", "lattice_lengths_A": [3.785, 3.785, 9.516], "face": "(112)", "cells_in_the_ending": 1, "outer_planes_before_relaxing": "O₂, Ti₂ at 1.0 Å, O₂ at 1.9 Å, O₂ at 2.3 Å", "on_the_relaxed_bare_face": "each element's outermost atom lies at a depth of 0.0 Å for O and 1.0 Å for Ti", "note": "The lattice lengths are the unstrained crystal's, and the bare levels the strained film's.", "hse06_gap_eV": 3.59, "r2scan_rvv10_gap_without_spin_orbit_coupling_eV": 2.48, "spin_orbit_coupling_included": false, "bare_ionisation_energy_eV": 8.75, "bare_electron_affinity_eV": 5.16}, "fit": "3 cells of TiO₂(112) on 2 of InGaP₂(112), with [11-1] along [1-10], in 90.4 Å² and 232 atoms; the film is strained by +3.2% and −0.1% in the plane and −1.6% along its normal", "values": {"valence_offset_eV": -2.4, "conduction_offset_eV": -0.59, "work_of_separation_J_per_m2": 0.52, "shortest_distance_across_A": 1.65, "interface_dipole_eV": 0.78, "alignment": "staggered (type II), with the lower conduction edge in TiO₂ and the higher valence edge in InGaP₂"}, "standard_errors": {}, "definitions": {"valence_offset_eV": "The film's valence edge less the substrate's.", "conduction_offset_eV": "The film's conduction edge less the substrate's.", "work_of_separation_J_per_m2": "The energy to part the interface into two relaxed slabs, with the film still strained.", "shortest_distance_across_A": "The shortest distance between an atom of the substrate and one of the film.", "interface_dipole_eV": "How far joining raises the film's levels against the substrate's, from where a common vacuum level puts them."}, "search": ["the learned potential PET-MAD, with D3's dispersion, relaxed 32 placings, and has a work of separation of 0.60 J/m² for this one", "InGaP₂ ends, before relaxing and in one cell of its face, in InGaP₂, InGaP₂ at 2.1 Å", "TiO₂ ends, before relaxing and in one cell of its face, in O₂, Ti₂ at 1.0 Å, O₂ at 1.9 Å, O₂ at 2.3 Å", "InGaP₂'s indices are on its ordered cell's axes, and its (112) is the (110) face of its parent zincblende"], "other_endings": [], "bonding": "shortest distance across 1.65 Å (O–P, the film's atom first); contacts within 1.17 times their covalent radii and 0.7 Å of both atoms' shortest: O–P 1.1 per nm² at 1.65 Å, O–Ga 2.2 per nm² at 1.84–1.96 Å, O–In 2.2 per nm² at 2.15–2.27 Å, Ti–P 3.3 per nm² at 2.71–3.10 Å", "structure": {"cell_A": [[5.635, 0.0, 0.0], [0.0, 16.044, 0.0], [0.0, 0.0, 53.76]], "symbols": "P In Ga P P In Ga P P In Ga P P In Ga P P In Ga P P In Ga P P In Ga P P In Ga P P In Ga P P In Ga P P In Ga P P In Ga P P In Ga P P In Ga P P In Ga P P In Ga P P In Ga P P In Ga P P In Ga P P In Ga P P In Ga P P In Ga P O O Ti Ti O O O O Ti Ti O O O O Ti Ti O O O O Ti Ti O O O O Ti Ti O O O O Ti Ti O O O O Ti Ti O O O O Ti Ti O O O O Ti Ti O O O O Ti Ti O O O O Ti Ti O O O O Ti Ti O O O O Ti Ti O O O O Ti Ti O O O O Ti Ti O O O O Ti Ti O O O O Ti Ti O O O O Ti Ti O O O O Ti Ti O O O O Ti Ti O O O O Ti Ti O O O O Ti Ti O O O O Ti Ti O O O O Ti Ti O O", "substrate_atoms": 88, "positions_from_the_learned_potential_A": [[4.18, 1.66, 7.02], [5.26, 3.82, 7.68], [5.23, 7.75, 7.75], [3.95, 5.89, 7.17], [1.4, 7.71, 9.24], [2.82, 1.78, 9.2], [2.81, 5.79, 9.27], [1.41, 3.87, 9.42], [4.22, 5.73, 11.22], [5.62, 7.84, 11.34], [5.62, 3.8, 11.34], [4.18, 1.89, 11.37], [1.41, 3.74, 13.23], [2.82, 5.83, 13.32], [2.82, 1.82, 13.32], [1.41, 7.92, 13.4], [4.23, 1.76, 15.24], [-0.0, 3.85, 15.32], [-0.0, 7.86, 15.32], [4.23, 5.95, 15.41], [1.41, 7.8, 17.24], [2.82, 1.87, 17.33], [2.82, 5.89, 17.33], [1.41, 3.97, 17.41], [4.23, 5.83, 19.25], [-0.0, 7.92, 19.33], [-0.0, 3.91, 19.33], [4.23, 1.99, 19.42], [1.41, 3.85, 21.26], [2.82, 5.94, 21.34], [2.82, 1.93, 21.34], [1.41, 0.01, 21.42], [4.22, 1.85, 23.28], [0.0, 3.94, 23.31], [0.01, 7.97, 23.32], [4.28, 6.05, 23.4], [1.44, 7.82, 25.22], [2.89, 1.9, 25.43], [2.98, 5.96, 25.37], [1.62, 4.05, 25.25], [4.17, 5.74, 27.43], [0.0, 15.76, 27.33], [0.21, 4.21, 27.02], [4.63, 2.13, 27.37], [4.18, 9.68, 7.02], [5.26, 11.84, 7.68], [5.23, 15.77, 7.75], [3.95, 13.91, 7.17], [1.4, 15.73, 9.24], [2.82, 9.8, 9.2], [2.81, 13.81, 9.27], [1.41, 11.9, 9.42], [4.22, 13.75, 11.22], [5.62, 15.86, 11.34], [5.62, 11.82, 11.34], [4.18, 9.91, 11.37], [1.41, 11.76, 13.23], [2.82, 13.86, 13.32], [2.82, 9.84, 13.32], [1.41, 15.95, 13.4], [4.23, 9.78, 15.24], [-0.0, 11.88, 15.32], [-0.0, 15.89, 15.32], [4.23, 13.97, 15.41], [1.41, 15.83, 17.24], [2.82, 9.9, 17.33], [2.82, 13.91, 17.33], [1.41, 11.99, 17.41], [4.23, 13.85, 19.25], [-0.0, 15.94, 19.33], [-0.0, 11.93, 19.33], [4.23, 10.01, 19.42], [1.41, 11.87, 21.26], [2.82, 13.96, 21.34], [2.82, 9.95, 21.34], [1.41, 8.03, 21.42], [4.18, 9.87, 23.29], [5.58, 11.97, 23.31], [5.6, 15.98, 23.32], [4.18, 14.07, 23.48], [1.37, 15.94, 25.26], [2.69, 10.0, 25.35], [2.71, 14.01, 25.38], [1.29, 12.11, 25.43], [3.89, 13.97, 27.44], [5.42, 8.01, 27.07], [5.28, 12.03, 27.15], [4.03, 10.09, 27.45], [3.61, 5.49, 46.74], [0.8, 6.69, 46.74], [2.08, 5.69, 45.78], [4.9, 6.5, 45.78], [2.97, 6.89, 44.83], [0.15, 5.29, 44.83], [5.12, 2.69, 44.5], [2.3, 4.15, 44.5], [3.41, 2.87, 43.53], [0.59, 3.96, 43.53], [4.45, 4.14, 42.6], [1.63, 2.7, 42.6], [0.9, 5.36, 42.17], [3.72, 6.82, 42.18], [4.78, 5.46, 41.25], [1.97, 6.72, 41.25], [0.2, 6.8, 40.33], [3.02, 5.4, 40.31], [2.27, 2.71, 39.89], [5.08, 4.11, 39.9], [0.5, 2.78, 38.96], [3.32, 4.05, 38.96], [1.55, 4.13, 38.03], [4.38, 2.72, 38.02], [3.62, 5.38, 37.59], [0.8, 6.79, 37.61], [1.86, 5.46, 36.66], [4.67, 6.72, 36.66], [2.91, 6.8, 35.73], [0.1, 5.4, 35.72], [4.98, 2.71, 35.3], [2.15, 4.11, 35.31], [3.21, 2.78, 34.37], [0.39, 4.05, 34.37], [4.24, 4.13, 33.41], [1.44, 2.66, 33.44], [0.72, 5.31, 32.97], [3.56, 6.78, 32.97], [4.57, 5.48, 32.1], [1.76, 6.73, 32.12], [0.09, 6.66, 31.1], [2.82, 5.55, 30.93], [1.98, 2.92, 30.8], [4.76, 4.08, 30.74], [0.19, 2.91, 29.96], [2.89, 4.13, 29.72], [1.26, 3.98, 28.68], [4.09, 2.65, 28.85], [3.61, 10.84, 46.74], [0.8, 12.04, 46.74], [2.08, 11.03, 45.78], [4.9, 11.85, 45.78], [2.97, 12.24, 44.83], [0.15, 10.64, 44.83], [5.12, 8.04, 44.5], [2.3, 9.5, 44.5], [3.41, 8.22, 43.53], [0.59, 9.31, 43.53], [4.45, 9.48, 42.6], [1.63, 8.05, 42.6], [0.9, 10.71, 42.17], [3.72, 12.17, 42.18], [4.78, 10.8, 41.25], [1.97, 12.07, 41.25], [0.2, 12.15, 40.33], [3.02, 10.74, 40.31], [2.27, 8.05, 39.89], [5.08, 9.46, 39.9], [0.5, 8.13, 38.96], [3.32, 9.4, 38.96], [1.55, 9.47, 38.03], [4.38, 8.07, 38.02], [3.62, 10.73, 37.59], [0.8, 12.13, 37.61], [1.86, 10.8, 36.66], [4.67, 12.07, 36.66], [2.91, 12.15, 35.73], [0.1, 10.74, 35.72], [4.98, 8.05, 35.3], [2.15, 9.46, 35.31], [3.21, 8.13, 34.37], [0.39, 9.4, 34.37], [4.27, 9.47, 33.38], [1.42, 7.92, 33.57], [0.78, 10.64, 32.96], [3.49, 12.12, 33.05], [4.54, 10.89, 32.09], [1.76, 11.98, 32.13], [0.01, 12.34, 31.38], [2.83, 10.82, 31.04], [1.93, 8.33, 31.09], [4.97, 9.8, 30.61], [0.21, 8.3, 30.13], [3.02, 9.22, 29.75], [1.31, 8.69, 28.73], [4.09, 7.85, 29.45], [3.61, 0.14, 46.74], [0.8, 1.35, 46.74], [2.08, 0.34, 45.78], [4.9, 1.15, 45.78], [2.97, 1.54, 44.83], [0.15, 15.99, 44.83], [5.12, 13.38, 44.5], [2.3, 14.84, 44.5], [3.41, 13.57, 43.53], [0.59, 14.66, 43.53], [4.45, 14.83, 42.6], [1.63, 13.4, 42.6], [0.9, 0.01, 42.17], [3.72, 1.47, 42.18], [4.78, 0.11, 41.25], [1.97, 1.38, 41.25], [0.2, 1.45, 40.33], [3.02, 0.05, 40.31], [2.27, 13.4, 39.89], [5.08, 14.81, 39.9], [0.5, 13.48, 38.96], [3.32, 14.74, 38.96], [1.55, 14.82, 38.03], [4.38, 13.42, 38.02], [3.62, 0.03, 37.59], [0.8, 1.44, 37.61], [1.86, 0.11, 36.66], [4.67, 1.38, 36.66], [2.91, 1.45, 35.73], [0.1, 0.05, 35.72], [4.98, 13.4, 35.3], [2.15, 14.81, 35.31], [3.21, 13.48, 34.37], [0.39, 14.74, 34.37], [4.28, 14.81, 33.34], [1.47, 13.42, 33.44], [0.72, 0.02, 32.9], [3.54, 1.42, 32.95], [4.55, 0.07, 31.99], [1.75, 1.38, 32.09], [0.05, 1.33, 30.95], [2.86, 0.27, 30.92], [2.19, 13.48, 30.72], [4.71, 14.77, 30.52], [0.44, 13.52, 29.93], [2.92, 14.83, 29.76], [1.28, 15.08, 28.94], [0.58, 12.3, 28.72]], "relaxed_positions_A": [[4.18, 1.66, 7.02], [5.26, 3.82, 7.68], [5.23, 7.75, 7.75], [3.95, 5.89, 7.17], [1.4, 7.71, 9.24], [2.82, 1.78, 9.2], [2.81, 5.79, 9.27], [1.41, 3.87, 9.42], [4.22, 5.73, 11.22], [5.62, 7.84, 11.34], [5.62, 3.8, 11.34], [4.18, 1.89, 11.37], [1.41, 3.74, 13.23], [2.82, 5.83, 13.32], [2.82, 1.82, 13.32], [1.41, 7.92, 13.4], [4.23, 1.76, 15.24], [0.0, 3.85, 15.32], [0.0, 7.86, 15.32], [4.23, 5.95, 15.41], [1.41, 7.8, 17.24], [2.82, 1.87, 17.33], [2.82, 5.89, 17.33], [1.41, 3.97, 17.41], [4.23, 5.83, 19.25], [0.0, 7.92, 19.33], [0.0, 3.91, 19.33], [4.23, 1.99, 19.42], [1.41, 3.85, 21.26], [2.82, 5.94, 21.34], [2.82, 1.93, 21.34], [1.41, 0.01, 21.42], [4.23, 1.85, 23.28], [0.02, 3.94, 23.33], [0.02, 7.97, 23.33], [4.29, 6.05, 23.4], [1.44, 7.82, 25.22], [2.93, 1.91, 25.46], [3.01, 5.98, 25.39], [1.65, 4.06, 25.27], [4.18, 5.76, 27.45], [-0.01, 15.75, 27.36], [0.23, 4.21, 27.05], [4.68, 2.14, 27.41], [4.18, 9.68, 7.02], [5.26, 11.84, 7.68], [5.23, 15.77, 7.75], [3.95, 13.91, 7.17], [1.4, 15.73, 9.24], [2.82, 9.8, 9.2], [2.81, 13.81, 9.27], [1.41, 11.9, 9.42], [4.22, 13.75, 11.22], [5.62, 15.86, 11.34], [5.62, 11.82, 11.34], [4.18, 9.91, 11.37], [1.41, 11.76, 13.23], [2.82, 13.86, 13.32], [2.82, 9.84, 13.32], [1.41, 15.95, 13.4], [4.23, 9.78, 15.24], [0.0, 11.88, 15.32], [0.0, 15.89, 15.32], [4.23, 13.97, 15.41], [1.41, 15.83, 17.24], [2.82, 9.9, 17.33], [2.82, 13.91, 17.33], [1.41, 11.99, 17.41], [4.23, 13.85, 19.25], [0.0, 15.94, 19.33], [0.0, 11.93, 19.33], [4.23, 10.01, 19.42], [1.41, 11.87, 21.26], [2.82, 13.96, 21.34], [2.82, 9.95, 21.34], [1.41, 8.03, 21.42], [4.18, 9.87, 23.29], [5.58, 11.97, 23.31], [5.61, 15.99, 23.33], [4.18, 14.08, 23.47], [1.37, 15.97, 25.27], [2.68, 10.01, 25.37], [2.71, 14.03, 25.39], [1.28, 12.12, 25.42], [3.87, 13.97, 27.44], [5.44, 8.03, 27.11], [5.28, 12.04, 27.17], [4.03, 10.1, 27.45], [3.59, 5.49, 46.79], [0.78, 6.69, 46.79], [2.06, 5.68, 45.82], [4.88, 6.5, 45.82], [2.95, 6.89, 44.87], [0.13, 5.29, 44.87], [5.1, 2.69, 44.55], [2.28, 4.15, 44.55], [3.39, 2.87, 43.57], [0.57, 3.96, 43.57], [4.43, 4.13, 42.65], [1.61, 2.7, 42.64], [0.89, 5.36, 42.22], [3.7, 6.82, 42.22], [4.76, 5.45, 41.3], [1.95, 6.72, 41.3], [0.18, 6.8, 40.37], [3.0, 5.39, 40.36], [2.25, 2.7, 39.93], [5.06, 4.11, 39.95], [0.48, 2.78, 39.0], [3.3, 4.05, 39.0], [1.53, 4.12, 38.08], [4.36, 2.72, 38.06], [3.61, 5.38, 37.64], [0.78, 6.78, 37.65], [1.84, 5.45, 36.71], [4.66, 6.72, 36.71], [2.89, 6.8, 35.78], [0.08, 5.39, 35.77], [4.96, 2.7, 35.34], [2.14, 4.11, 35.36], [3.19, 2.78, 34.41], [0.37, 4.05, 34.41], [4.22, 4.11, 33.43], [1.41, 2.69, 33.47], [0.69, 5.32, 33.02], [3.53, 6.77, 33.03], [4.54, 5.46, 32.14], [1.73, 6.71, 32.18], [0.07, 6.67, 31.15], [2.78, 5.53, 30.99], [1.98, 2.87, 30.79], [4.75, 4.11, 30.72], [0.2, 2.9, 29.98], [2.89, 4.13, 29.76], [1.28, 4.01, 28.7], [4.08, 2.61, 28.87], [3.59, 10.84, 46.79], [0.78, 12.04, 46.79], [2.06, 11.03, 45.82], [4.88, 11.84, 45.82], [2.95, 12.24, 44.87], [0.13, 10.64, 44.87], [5.1, 8.03, 44.55], [2.28, 9.49, 44.55], [3.39, 8.22, 43.57], [0.57, 9.31, 43.57], [4.43, 9.48, 42.65], [1.61, 8.05, 42.64], [0.89, 10.71, 42.22], [3.7, 12.16, 42.22], [4.76, 10.8, 41.3], [1.95, 12.07, 41.3], [0.18, 12.15, 40.37], [3.0, 10.74, 40.36], [2.25, 8.05, 39.93], [5.06, 9.46, 39.95], [0.48, 8.13, 39.0], [3.3, 9.39, 39.0], [1.53, 9.47, 38.08], [4.36, 8.07, 38.06], [3.61, 10.73, 37.64], [0.78, 12.13, 37.65], [1.84, 10.8, 36.71], [4.66, 12.07, 36.71], [2.89, 12.15, 35.78], [0.08, 10.74, 35.77], [4.96, 8.05, 35.34], [2.14, 9.46, 35.36], [3.19, 8.13, 34.41], [0.37, 9.39, 34.41], [4.25, 9.45, 33.41], [1.4, 7.96, 33.58], [0.73, 10.66, 33.01], [3.47, 12.1, 33.09], [4.52, 10.88, 32.14], [1.73, 11.99, 32.17], [-0.02, 12.31, 31.38], [2.81, 10.83, 31.07], [1.94, 8.32, 31.09], [4.93, 9.78, 30.63], [0.2, 8.28, 30.16], [3.03, 9.2, 29.83], [1.27, 8.65, 28.73], [4.09, 7.84, 29.45], [3.59, 0.14, 46.79], [0.78, 1.34, 46.79], [2.06, 0.33, 45.82], [4.88, 1.15, 45.82], [2.95, 1.54, 44.87], [0.13, 15.99, 44.87], [5.1, 13.38, 44.55], [2.28, 14.84, 44.55], [3.39, 13.56, 43.57], [0.57, 14.66, 43.57], [4.43, 14.83, 42.65], [1.61, 13.4, 42.64], [0.89, 0.01, 42.22], [3.7, 1.47, 42.22], [4.76, 0.11, 41.3], [1.95, 1.37, 41.3], [0.18, 1.45, 40.37], [3.0, 0.05, 40.36], [2.25, 13.4, 39.93], [5.06, 14.81, 39.95], [0.48, 13.48, 39.0], [3.3, 14.74, 39.0], [1.53, 14.82, 38.08], [4.36, 13.42, 38.06], [3.61, 0.03, 37.64], [0.78, 1.44, 37.65], [1.84, 0.11, 36.71], [4.66, 1.37, 36.71], [2.89, 1.45, 35.78], [0.08, 0.05, 35.77], [4.96, 13.4, 35.34], [2.14, 14.81, 35.36], [3.19, 13.48, 34.41], [0.37, 14.74, 34.41], [4.25, 14.78, 33.38], [1.44, 13.41, 33.48], [0.69, 0.01, 32.95], [3.51, 1.42, 32.99], [4.53, 0.08, 32.05], [1.71, 1.4, 32.13], [0.01, 1.34, 31.0], [2.82, 0.23, 30.98], [2.15, 13.49, 30.78], [4.71, 14.77, 30.49], [0.41, 13.5, 29.96], [2.9, 14.83, 29.83], [1.29, 15.07, 28.94], [0.58, 12.29, 28.73]], "largest_force_eV_per_A": 0.04}, "notes_on_the_results": {"warnings": ["The slab of TiO₂ carries a field, by which its levels are put 0.32 eV lower at the interface than in its middle. The values are less sure for that.", "The joined cell has next to no gap in r²SCAN, so the offsets depend on how the states there are filled.", "The joined cell has rearranged, moving an atom of O in TiO₂ by 2.4 Å, and another search could end elsewhere.", "The crystals have begun to react or mix, and the values include that. These atoms have lost at least half of their shortest bonds to their own crystal, and are bonded to the other: 1 O of TiO₂ (from Ti to Ga)."]}, "run_times": ["structure search with the learned potential PET-MAD and D3 (232 atoms): 1,004 s on 16 vCPUs (AMD EPYC).", "r²SCAN+rVV10 potentials and edges of a bulk crystal in our DFT code, 2 runs (4 to 6 atoms): 5 to 7 s each on 16 vCPUs (AMD EPYC, Intel Xeon).", "HSE06 band edges of a bulk crystal in our DFT code, 2 runs (4 to 6 atoms): 8 s each on 16 vCPUs (AMD EPYC).", "r²SCAN+rVV10 relaxation of a slab in our DFT code, 3 runs (88 to 232 atoms): 113 to 1,454 s each on 16 vCPUs (AMD EPYC, Intel Xeon).", "r²SCAN+rVV10 single point of a slab in our DFT code, 3 runs (88 to 232 atoms): 106 to 599 s each on 16 vCPUs (AMD EPYC, Intel Xeon)."]}